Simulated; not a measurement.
{"reaction": "Al(CH3)2Cl + SiH2Cl2 → Al(SiHCl2)(CH3)Cl + CH4", "what": "Silylation in the gas: the SiHCl2 of SiH2Cl2 takes the place of CH3 on Al, and that leaves with its H.", "about": "One reaction of two uncharged molecules in the gas. The first is a precursor for atomic layer or chemical vapour deposition, a fragment of one or the product of its earlier exchanges, and the other a co-reactant, etchant, by-product or radical that it may meet. Such reactions run where doses overlap, and are only analogues of those on a surface. The reaction was listed by rule, so the same pair may react faster in another way, and its molecules may never have been made. Each is taken as a monomer, though some, such as BH3 and many of Al's, dimerise. Formulas show which atoms are joined, and no multiple bonds.", "method": {"program": "PySCF 2.15.1, in Gaussian basis sets with density fitting. Elements beyond Kr have scalar-relativistic core potentials, and lighter ones no relativity.", "search": "The learned potential OrbMol-v2 searched each molecule's shapes, conformers and spins. It sought the path from random guesses with the bonds half made, and by drawing the free molecules together, and followed each saddle down on both sides. Isomers of one complex are taken to interconvert freely.", "structures": "The lowest few forms of each molecule and the lowest path's saddles were relaxed in ωB97X-D3(BJ), in def2-TZVP with def2-SVP on C and H. So were that path's intermediates, and the reactants' complex and the deepest one where the potential binds them by over 34 kJ/mol, in one whole spin. That functional also gave the harmonic vibrations (by finite differences), the dipoles, the Mayer bond orders and the Hirshfeld charges, whose free atoms are spherical, spin-restricted Hartree–Fock ones.", "energies": "Single points on those structures in def2-TZVPD, with no counterpoise correction. ωB97M-V is the main method, and each molecule has the spin that is lowest in it. Open shells are unrestricted, and so is a singlet saddle, pair's complex or molecule with a partly filled d shell, where ωB97X-D3(BJ) finds that lower. Those states were tested for stability only in that functional, from which the others start. The d⁰ molecules of Cr, Ru and Os were tested too, unless a doubt says otherwise, but are taken as open shells only where all four functionals prefer that by 8 kJ/mol or more, since exact exchange favours it. Other singlet molecules are restricted and untested. r²SCAN has no exact exchange, and usually puts barriers too low. Spin–orbit coupling is left out, but for the levels of free O, OH and halogen atoms, which are from separate first-order PBE0 runs in our DFT code.", "CCSD(T)": "On restricted Hartree–Fock orbitals with a frozen core, in def2-TZVPP, plus MP2's change on going to def2-QZVPP. It isn't extrapolated to a complete basis. Transition metals' outer s and p shells, and the d shells of Ga to Br and In to I, are correlated in these valence bases with no counterpoise correction, which overbinds their saddles and complexes (by up to 26 kJ/mol, or 39%, in a few tests in MP2).", "thermal_terms": "Ideal gases at 1 bar, of rigid rotors with unscaled harmonic vibrations, each in one conformer. The entropy of modes under about 100 cm⁻¹ is damped by Grimme's formula. All the methods share these terms.", "rates": "Transition-state theory from the free reactants over each saddle, with Eckart's tunnelling. That is in series with their meeting, as hard spheres 5 Å across, and with the products' parting, by detailed balance with such a meeting (or for a single product, with its falling apart at kT/h). They're forward rates, in the limit of high pressure, with any complex in a steady state. An error of 10 kJ/mol changes one eightfold at 300 °C. The shared entropies' error can be tenfold too, and isn't in the spread."}, "known_errors": ["Against measurements on small molecules, ωB97M-V missed three of our five marks. Its reaction enthalpies are off by 7 kJ/mol on average (8%) in 27 cases with no transition metal, which passed, and by 20 (24%) in 14 with one, which missed. Its 16 rates of abstraction are off threefold on average, which passed. Its 12 other rates are off twentyfold, and their changes between like cases by 106%, which missed. The worst are its only two of transition metals: Ti(NMe2)4 with NH3 is ten million times too slow, for no known reason, and Fe(CO)4 with H2, which changes spin, 20,000 times too fast. Its 20 activation energies are off by 7 kJ/mol (42%), which missed. In that order CCSD(T), which lacks that Ti case, is off by 6%, 16%, elevenfold, eightfold and 21%. Four more cases have no calculated rate. Nearly all the rates are of silanes and germanes, and none is of Mo, W, Ru, Rh or Ir, nor of an exchange between centres, a silylation, an addition to an oxo or a transfer of O.", "In 47 random cases with a rate, most of them small, a separate search from other random starts gave one over ten times higher in 1 (2%), by 300,000 times, and over ten times lower in 2.", "DFT refines only the potential's lowest saddle for a stage, unless that fails. "], "molecules": {"Al(CH3)2Cl": {"spin": "singlet", "reacting_bonds": ["Al–C 1.94 Å, order 1.10"], "charges_e": ["Al +0.58"], "dipole_D": 2.18, "symmetry_number": 2}, "SiH2Cl2": {"spin": "singlet", "reacting_bonds": ["H–Si 1.47 Å, order 0.94"], "dipole_D": 1.23, "symmetry_number": 2}, "Al(SiHCl2)(CH3)Cl": {"spin": "singlet", "reacting_bonds": ["Al–Si 2.43 Å, order 0.84"], "charges_e": ["Al +0.48"], "dipole_D": 1.42, "symmetry_number": 1}, "CH4": {"spin": "singlet", "reacting_bonds": ["H–C 1.10 Å, order 1.00"], "dipole_D": 0.0, "symmetry_number": 12}}, "reaction_enthalpy_at_298_K_kJ_mol": {"ωB97M-V": 7.9, "PW6B95-D3(BJ)": -4.7, "PBE0-D3(BJ)": -8.4, "r²SCAN-D4": -0.5, "CCSD(T)": 2.6, "range": "16.3 kJ/mol, of values near zero", "signs": "differ"}, "of_which_zero_point_kJ_mol": 4.5, "reaction_entropy_at_298_K_J_mol_K": -13.1, "ωB97M-V_reaction_free_energy_at_1_bar_kJ_mol": {"100 °C": 13.4, "200 °C": 15.7, "300 °C": 18.2, "400 °C": 20.9}, "paths": [{"whole_spin": "singlet", "tries": 128, "path": "The lowest found. A lower one may exist.", "stages": [{"saddle_between": "the reactants' complex and the products' complex, by descents on the potential, whose saddle is like this one", "imaginary_mode_cm-1": "1382i", "enthalpy_over_the_free_reactants_at_298_K_kJ_mol": {"ωB97M-V": 148.4, "PW6B95-D3(BJ)": 132.4, "PBE0-D3(BJ)": 114.9, "r²SCAN-D4": 114.3, "CCSD(T)": 150.0, "range": "35.7 kJ/mol, 27% of their mean size", "signs": "agree"}, "of_which_zero_point_kJ_mol": 0.1, "entropy_at_298_K_J_mol_K": -162.3, "parting": ["Al–C 2.08 Å, order 0.71", "H–Si 1.85 Å, order 0.39"], "forming": ["Al–Si 2.63 Å, order 0.39", "H–C 1.51 Å, order 0.30"], "other_bonds_between_the_two": ["Al–H 1.65 Å, order 0.29"], "charge_on_the_first_reactants_atoms_e": 0.04, "structure_Å": "Al 0.00 0.00 0.00; C 1.49 -0.71 1.00; H 1.15 -1.49 1.71; H 1.99 0.07 1.59; H 2.23 -1.17 0.33; C -0.82 -1.30 -1.40; H -1.58 -1.65 -0.67; H -0.14 -2.14 -1.63; H -1.39 -1.03 -2.30; Cl -1.48 1.31 0.71; Cl -0.09 2.13 -3.47; Si 1.08 1.42 -1.94; H 0.00 -0.06 -1.65; H 1.56 2.60 -1.18; Cl 2.74 0.50 -2.73"}], "lowest_complexes_found": [{"what": "the reactants' complex", "enthalpy_over_the_free_reactants_at_298_K_kJ_mol": {"ωB97M-V": -32.6, "PW6B95-D3(BJ)": -33.8, "PBE0-D3(BJ)": -33.4, "r²SCAN-D4": -30.6, "range": "3.2 kJ/mol, 10% of their mean size", "signs": "agree"}, "entropy_at_298_K_J_mol_K": -158.0, "parting": ["Al–C 1.94 Å, order 1.10", "H–Si 1.47 Å, order 0.95"], "forming": ["Al–Si 3.54 Å, order 0.00", "H–C 3.46 Å, order 0.00"], "other_bonds_between_the_two": ["Al–Cl 2.55 Å, order 0.32"], "charge_on_the_first_reactants_atoms_e": -0.17}]}], "rates": {"°C": [100, 200, 300, 400], "log10_rate_constant_cm3_per_molecule_and_s": {"ωB97M-V": [-35.1, -30.9, -28.0, -26.0], "PW6B95-D3(BJ)": [-32.8, -29.1, -26.6, -24.8], "PBE0-D3(BJ)": [-30.4, -27.2, -25.0, -23.4], "r²SCAN-D4": [-30.3, -27.1, -24.9, -23.4], "CCSD(T)": [-35.3, -31.0, -28.2, -26.1], "range": [5.0, 3.9, 3.3, 2.7]}, "ωB97M-V_log10_chance_per_collision": [-25.6, -21.4, -18.6, -16.6], "ωB97M-V_limited_at_300_°C_by": "a saddle", "ωB97M-V_tunnelling_factor_at_the_highest_saddle": [4.7, 2.4, 1.7, 1.5]}, "run_times": ["search over shapes, conformers and spins, with the learned potential OrbMol-v2, 4 runs (5 to 10 atoms): 9 to 28 s each on 4 vCPUs (AMD EPYC, Intel Xeon).", "ωB97X-D3(BJ) relaxations and vibrations, and single points in four functionals, in PySCF, 3 runs (5 to 10 atoms): 15 to 141 s each on 4 vCPUs (AMD EPYC).", "ωB97X-D3(BJ) relaxations and vibrations, and single points in four functionals, in PySCF (10 atoms): 494 s on 8 vCPUs (AMD EPYC).", "search for a reaction's path, with the learned potential OrbMol-v2, 2 runs (15 atoms): 324 to 377 s each on 16 vCPUs (AMD EPYC).", "ωB97X-D3(BJ) saddle search and vibrations, and single points in four functionals, in PySCF (15 atoms): 813 s on 8 vCPUs (AMD EPYC).", "ωB97X-D3(BJ) relaxation of a complex, its vibrations, and single points in four functionals, in PySCF (15 atoms): 840 s on 8 vCPUs (AMD EPYC).", "CCSD(T) in a triple-zeta basis, and MP2 in that and a quadruple-zeta one, in PySCF, 2 runs (10 to 15 atoms): 503 to 1,886 s each on 16 vCPUs (AMD EPYC).", "CCSD(T) in a triple-zeta basis, and MP2 in that and a quadruple-zeta one, in PySCF (10 atoms): 167 s on 8 vCPUs (AMD EPYC).", "CCSD(T) in a triple-zeta basis, and MP2 in that and a quadruple-zeta one, in PySCF, 2 runs (5 atoms): 7 to 63 s each on 4 vCPUs (AMD EPYC)."]}